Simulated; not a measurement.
{"series": "Ordered monolayers: R = undec-10-enyl; bare monoclinic WO₃(001); 1.84 molecules per nm²", "what_changes": "the head", "about": "These values are gathered from the members' own records, and the series may have further members that aren't given here. A pair of members is compared in the methods that have both. The methods disagree on it if two put it in opposite orders, each by more than any stated margin, and it's otherwise too close to tell if one is within that margin. Signs are counted likewise. A percentage is null where the mean size is within the margin. Agreement between methods doesn't show that they're right.", "quantities": [{"quantity": "the energy of the equation, per molecule, in eV", "methods_and_checks": ["Plane-wave PAW DFT in VASP 6.6.1, at 0 K with no vibrations. rev-vdW-DF2 relaxed the structures, and r²SCAN+rVV10, optB88-vdW and BEEF-vdW are single points on those. These calculations missed our marks against measured monolayers, as their changes of work function are off by 69 to 87%, mostly too negative, and their energies are unchecked. A second, harder search of 55 random layers found a packing over 0.1 eV lower for 3 of them, by up to 0.3 eV (16%). It moved their changes of work function, which depend strongly on the packing, by about 0.14 eV (12%) on average, and by up to 1.6 eV."], "members": [{"member": "R–COOH → RCOO* + H*", "note": "Protons moved as it relaxed. In each cell the molecules have given none to the face, where by the equation they give 1. The values are of the relaxed structure.", "rev-vdW-DF2": -1.98, "r²SCAN+rVV10": -2.1, "optB88-vdW": -2.41, "BEEF-vdW": -1.52}, {"member": "R–PO(OH)₂ → RPO₃H* + H*", "note": "Protons moved as it relaxed. In each cell the molecules have given none to the face, where by the equation they give 1. The values are of the relaxed structure.", "rev-vdW-DF2": -2.72, "r²SCAN+rVV10": -2.85, "optB88-vdW": -3.17, "BEEF-vdW": -2.17}, {"member": "R–SH → RS* + H*", "note": "Protons moved as it relaxed. In each cell the molecules have given none to the face, where by the equation they give 1. The values are of the relaxed structure.", "rev-vdW-DF2": -1.67, "r²SCAN+rVV10": -1.76, "optB88-vdW": -2.09, "BEEF-vdW": -1.21}], "agreement": {"margin": 0.1, "all methods": {"on_each_member's_sign": {"agree": 3, "disagree": 0}, "on_each_pair's_order": {"agree": 3, "disagree": 0}}, "r²SCAN+rVV10 against rev-vdW-DF2": {"on_each_member's_sign": {"agree": 3, "disagree": 0}, "on_each_pair's_order": {"agree": 3, "disagree": 0}, "mean_difference": -0.113, "mean_absolute_difference_as_percent_of_the_mean_size": 5.3, "mean_absolute_difference_in_changes_between_members_as_percent_of_their_mean_size": 3.8}, "optB88-vdW against rev-vdW-DF2": {"on_each_member's_sign": {"agree": 3, "disagree": 0}, "on_each_pair's_order": {"agree": 3, "disagree": 0}, "mean_difference": -0.433, "mean_absolute_difference_as_percent_of_the_mean_size": 20.4, "mean_absolute_difference_in_changes_between_members_as_percent_of_their_mean_size": 2.9}, "BEEF-vdW against rev-vdW-DF2": {"on_each_member's_sign": {"agree": 3, "disagree": 0}, "on_each_pair's_order": {"agree": 3, "disagree": 0}, "mean_difference": 0.49, "mean_absolute_difference_as_percent_of_the_mean_size": 23.1, "mean_absolute_difference_in_changes_between_members_as_percent_of_their_mean_size": 8.6}}}, {"quantity": "the change of work function, in eV", "methods_and_checks": ["Plane-wave PAW DFT in VASP 6.6.1, at 0 K with no vibrations. rev-vdW-DF2 relaxed the structures, and r²SCAN+rVV10, optB88-vdW and BEEF-vdW are single points on those. These calculations missed our marks against measured monolayers, as their changes of work function are off by 69 to 87%, mostly too negative, and their energies are unchecked. A second, harder search of 55 random layers found a packing over 0.1 eV lower for 3 of them, by up to 0.3 eV (16%). It moved their changes of work function, which depend strongly on the packing, by about 0.14 eV (12%) on average, and by up to 1.6 eV."], "members": [{"member": "R–COOH → RCOO* + H*", "note": "Protons moved as it relaxed. In each cell the molecules have given none to the face, where by the equation they give 1. The values are of the relaxed structure.", "rev-vdW-DF2": -1.26, "r²SCAN+rVV10": -1.28, "optB88-vdW": -1.26, "BEEF-vdW": -1.25}, {"member": "R–PO(OH)₂ → RPO₃H* + H*", "note": "Protons moved as it relaxed. In each cell the molecules have given none to the face, where by the equation they give 1. The values are of the relaxed structure.", "rev-vdW-DF2": -0.99, "r²SCAN+rVV10": -1.01, "optB88-vdW": -1.0, "BEEF-vdW": -1.0}, {"member": "R–SH → RS* + H*", "note": "Protons moved as it relaxed. In each cell the molecules have given none to the face, where by the equation they give 1. The values are of the relaxed structure.", "rev-vdW-DF2": -1.16, "r²SCAN+rVV10": -1.16, "optB88-vdW": -1.16, "BEEF-vdW": -1.14}], "agreement": {"margin": 0.3, "all methods": {"on_each_member's_sign": {"agree": 3, "disagree": 0}, "on_each_pair's_order": {"agree": 0, "disagree": 0, "too_close_to_tell": 3}}, "r²SCAN+rVV10 against rev-vdW-DF2": {"on_each_member's_sign": {"agree": 3, "disagree": 0}, "on_each_pair's_order": {"agree": 0, "disagree": 0, "too_close_to_tell": 3}, "mean_difference": -0.0133, "mean_absolute_difference_as_percent_of_the_mean_size": 1.2, "mean_absolute_difference_in_changes_between_members_as_percent_of_their_mean_size": null}, "optB88-vdW against rev-vdW-DF2": {"on_each_member's_sign": {"agree": 3, "disagree": 0}, "on_each_pair's_order": {"agree": 0, "disagree": 0, "too_close_to_tell": 3}, "mean_difference": -0.00333, "mean_absolute_difference_as_percent_of_the_mean_size": 0.3, "mean_absolute_difference_in_changes_between_members_as_percent_of_their_mean_size": null}, "BEEF-vdW against rev-vdW-DF2": {"on_each_member's_sign": {"agree": 3, "disagree": 0}, "on_each_pair's_order": {"agree": 0, "disagree": 0, "too_close_to_tell": 3}, "mean_difference": 0.00667, "mean_absolute_difference_as_percent_of_the_mean_size": 1.2, "mean_absolute_difference_in_changes_between_members_as_percent_of_their_mean_size": null}}}]}